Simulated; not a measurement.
{"material": "R-3c Al₂O₃(0001) on P-3m1 CaMg₂N₂(0001)", "family": "junctions of semiconductors and insulators", "design": {"substrate": "CaMg2N2", "film": "Al2O3", "fit": 1}, "method": "One abrupt interface between two stoichiometric slabs in vacuum, at 0 K, with the film strained to the substrate. Indices are on the axes of each space group's standard setting. Each crystal was relaxed beforehand in r²SCAN+rVV10 in VASP. The learned potential PET-MAD ranked its faces and endings, and with D3 chose the arrangement, and but for magnetic metals and some other magnets set the film's thinning and inner displacements and each slab's far face, which DFT holds as they are. r²SCAN+rVV10 in our DFT code (PAW, 480 eV, dipole correction) relaxed up to 6 Å on each side of the interface, and the same atoms of each slab alone, for up to three pairs of endings. The values are those of the pair with the highest work of separation less the cost of its two cuts, which is the potential's less what the bare slabs gain in DFT. Band edges are those of the unstrained bulk crystals in HSE06, plus any spin–orbit shift from r²SCAN in VASP, lined up by the atoms' potentials in each slab's middle, and followed to the interface along any field there.", "check_against_measurements": {"summary": "The valence offsets were compared with published measurements on 103 pairs, whatever face was measured, and the conduction offsets on 40, many of them derived from measured gaps. They were 0.91 and 0.93 eV off (root mean square). Half of the valence offsets were within 0.38 eV, but 19 missed by over 1 eV, and the worst by 3.9 eV. Sorted afterwards, those with a face that is said to be made neutral by a partly filled plane, or with a warning of a field, did no better than predicting no change, and those with a gap of over 6 eV were about 1.2 eV off. The work and the dipole are unchecked. About a fifth of the library was added after this comparison: most of its magnets, ordered alloys and semimetals, every crystal of over 24 atoms, and those with Pr, Nd or a noble gas.", "properties": {"valence offset": {"bar": "missed, with a mean error in a change of 0.92 eV, against a bar of 0.35 and 1.76 for predicting no change", "least_change_taken_as_resolved": "0.95 eV"}, "conduction offset": {"bar": "missed, with a mean error in a change of 0.70 eV, against a bar of 0.35 and 1.42 for predicting no change", "least_change_taken_as_resolved": "0.95 eV"}}}, "known_limit": "Our DFT code often warns that a k-mesh, which is shifted off Γ, lacks the crystal's symmetry. For 107 bulk crystals with that warning, the HSE06 gaps were within 0.1 eV of VASP's. Its effect on the slabs is untested.", "warnings": ["Nothing tests how far the two crystals would react in time, or whether this interface could be grown. Other faces, endings or oxygen contents can give very different values."], "caution": "Some of these results are doubtful; see the notes after them.", "substrate": {"formula": "CaMg2N2", "space_group": "P-3m1", "lattice_lengths_A": [3.523, 3.523, 6.041], "face": "(0001)", "cells_in_the_ending": 1, "outer_planes_before_relaxing": "Mg, N at 0.6 Å, Ca at 2.2 Å", "on_the_relaxed_bare_face": "each element's outermost atom lies at a depth of 0.0 Å for Mg, 0.6 Å for N and 2.2 Å for Ca", "hse06_gap_eV": 3.31, "r2scan_rvv10_gap_without_spin_orbit_coupling_eV": 2.78, "spin_orbit_coupling_included": false, "bare_ionisation_energy_eV": 3.78, "bare_electron_affinity_eV": 0.47}, "film": {"formula": "Al2O3", "space_group": "R-3c", "lattice_lengths_A": [4.749, 4.749, 12.952], "face": "(0001)", "cells_in_the_ending": 1, "outer_planes_before_relaxing": "Al, O₃ at 0.8 Å, Al at 1.7 Å, Al at 2.2 Å", "on_the_relaxed_bare_face": "each element's outermost atom lies at a depth of 0.0 Å for Al and 0.2 Å for O", "note": "The lattice lengths are the unstrained crystal's, and the bare levels the strained film's.", "hse06_gap_eV": 8.2, "r2scan_rvv10_gap_without_spin_orbit_coupling_eV": 7.18, "spin_orbit_coupling_included": false, "bare_ionisation_energy_eV": 7.17, "bare_electron_affinity_eV": -1.03}, "fit": "4 cells of Al₂O₃(0001) on 7 of CaMg₂N₂(0001), with [2-1-10] along [5-4-10], in 75.2 Å² and 265 atoms; the film is strained by −1.9% and −1.9% in the plane and +1.0% along its normal", "values": {"valence_offset_eV": -4.68, "conduction_offset_eV": 0.21, "work_of_separation_J_per_m2": 2.19, "shortest_distance_across_A": 1.84, "interface_dipole_eV": -1.29, "alignment": "straddling (type I), with the lower conduction edge in CaMg₂N₂ and the higher valence edge in CaMg₂N₂"}, "standard_errors": {}, "definitions": {"valence_offset_eV": "The film's valence edge less the substrate's.", "conduction_offset_eV": "The film's conduction edge less the substrate's.", "work_of_separation_J_per_m2": "The energy to part the interface into two relaxed slabs, with the film still strained.", "shortest_distance_across_A": "The shortest distance between an atom of the substrate and one of the film.", "interface_dipole_eV": "How far joining raises the film's levels against the substrate's, from where a common vacuum level puts them."}, "search": ["the learned potential PET-MAD, with D3's dispersion, relaxed 32 placings, and has a work of separation of 2.31 J/m² for this one", "CaMg₂N₂ ends, before relaxing and in one cell of its face, in Mg, N at 0.6 Å, Ca at 2.2 Å", "Al₂O₃ ends, before relaxing and in one cell of its face, in Al, O₃ at 0.8 Å, Al at 1.7 Å, Al at 2.2 Å"], "other_endings": [], "bonding": "shortest distance across 1.84 Å (Al–N, the film's atom first); contacts within 1.17 times their covalent radii and 0.7 Å of both atoms' shortest: Al–N 4.0 per nm² at 1.84 Å, O–Mg 15.9 per nm² at 2.12–2.36 Å", "structure": {"cell_A": [[-1.762, 9.153, 0.0], [-7.046, -6.102, 0.0], [0.0, 0.0, 48.0]], "symbols": "Mg N Ca N Mg Mg N Ca N Mg Mg N Ca N Mg Mg N Ca N Mg Mg N Ca N Mg Mg N Ca N Mg Mg N Ca N Mg Mg N Ca N Mg Mg N Ca N Mg Mg N Ca N Mg Mg N Ca N Mg Mg N Ca N Mg Mg N Ca N Mg Mg N Ca N Mg Mg N Ca N Mg Mg N Ca N Mg Mg N Ca N Mg Mg N Ca N Mg Mg N Ca N Mg Mg N Ca N Mg Mg N Ca N Mg Al O O O Al Al O O O Al Al O O O Al Al O O O Al Al O O O Al Al O O O Al Al O O O Al Al O O O Al Al O O O Al Al O O O Al Al O O O Al Al O O O Al Al O O O Al Al O O O Al Al O O O Al Al O O O Al Al O O O Al Al O O O Al Al O O O Al Al O O O Al Al O O O Al Al O O O Al Al O O O Al Al O O O Al Al O O O Al Al O O O Al Al O O O Al Al O O O Al Al O O O Al Al O O O Al Al O O O Al Al O O O Al", "substrate_atoms": 105, "positions_from_the_learned_potential_A": [[-3.52, -2.03, 6.96], [-5.28, -1.02, 7.55], [-5.28, -3.05, 9.15], [-3.52, -2.03, 10.78], [-5.28, -1.02, 11.32], [-3.52, -2.03, 13.01], [-5.28, -1.02, 13.57], [-5.28, -3.05, 15.19], [-3.52, -2.03, 16.81], [-5.28, -1.02, 17.36], [-3.52, -2.03, 19.1], [-5.33, -1.03, 19.57], [-5.38, -3.04, 21.21], [-3.52, -2.04, 22.5], [-4.98, -0.82, 23.33], [-5.28, 1.02, 6.96], [-7.05, 2.04, 7.55], [-7.04, 0.0, 9.15], [-5.28, 1.02, 10.78], [-7.05, 2.03, 11.32], [-5.28, 1.02, 13.01], [-7.05, 2.03, 13.57], [-7.05, -0.0, 15.19], [-5.28, 1.02, 16.81], [-7.05, 2.03, 17.36], [-5.28, 1.0, 19.04], [-7.05, 2.03, 19.56], [-7.02, 0.0, 21.11], [-5.31, 1.1, 22.62], [-7.05, 2.04, 23.17], [-1.76, 1.02, 6.96], [-3.52, 2.04, 7.55], [-3.52, 0.0, 9.15], [-1.76, 1.02, 10.78], [-3.52, 2.03, 11.32], [-1.76, 1.02, 13.01], [-3.52, 2.03, 13.57], [-3.52, -0.0, 15.19], [-1.76, 1.02, 16.81], [-3.52, 2.03, 17.36], [-1.76, 1.08, 19.07], [-3.53, 2.03, 19.62], [-3.47, 0.08, 21.21], [-1.85, 0.76, 23.08], [-4.39, 2.43, 23.9], [-3.52, 4.07, 6.96], [-5.28, 5.09, 7.55], [-5.28, 3.06, 9.15], [-3.52, 4.07, 10.78], [-5.28, 5.09, 11.32], [-3.52, 4.07, 13.01], [-5.28, 5.09, 13.57], [-5.28, 3.05, 15.19], [-3.52, 4.07, 16.81], [-5.28, 5.09, 17.36], [-3.47, 4.04, 19.07], [-5.25, 5.06, 19.57], [-5.29, 3.07, 21.11], [-3.7, 4.27, 23.08], [-5.6, 5.25, 23.33], [-7.05, 4.07, 6.96], [-7.05, -4.07, 7.55], [-8.8, 3.06, 9.15], [-7.05, 4.07, 10.78], [-7.05, -4.07, 11.32], [-7.05, 4.07, 13.01], [-7.05, -4.07, 13.57], [0.0, 0.0, 15.19], [-7.05, 4.07, 16.81], [-7.05, -4.07, 17.36], [-7.04, 4.08, 19.04], [-7.04, -4.07, 19.62], [-1.77, 9.14, 21.11], [-7.11, 4.01, 22.62], [-6.95, -5.01, 23.9], [-7.05, -2.03, 6.96], [-1.76, 5.09, 7.55], [-1.75, 3.06, 9.15], [-7.05, -2.03, 10.78], [-1.76, 5.09, 11.32], [-7.05, -2.03, 13.01], [-1.76, 5.09, 13.57], [-1.76, 3.05, 15.19], [-7.05, -2.03, 16.81], [-1.76, 5.09, 17.36], [-7.1, -2.07, 19.07], [-1.76, 5.09, 19.62], [-1.76, 3.05, 21.81], [-6.78, -1.98, 23.09], [-8.03, -0.46, 23.9], [-1.76, 7.12, 6.96], [-1.76, -1.02, 7.55], [-3.52, 6.11, 9.15], [-1.76, 7.12, 10.78], [-1.76, -1.02, 11.32], [-1.76, 7.12, 13.01], [-1.76, -1.02, 13.57], [-3.52, 6.1, 15.19], [-1.76, 7.12, 16.81], [-1.76, -1.02, 17.36], [-1.78, 7.12, 19.04], [-1.75, -0.98, 19.57], [-3.48, 6.02, 21.21], [-1.68, 7.1, 22.62], [-1.74, -1.38, 23.33], [-7.04, 2.03, 41.04], [-5.49, 1.45, 40.81], [-7.32, 3.67, 40.81], [-4.8, 4.03, 40.81], [-4.4, 2.54, 39.89], [-2.64, 7.63, 39.64], [-4.13, 1.11, 38.63], [-3.3, 3.49, 38.63], [-5.77, 3.02, 38.63], [-7.04, 2.03, 37.75], [-4.4, 2.54, 37.31], [-7.31, 3.44, 36.44], [-8.12, 1.1, 36.44], [-5.69, 1.56, 36.44], [-6.16, 4.58, 35.58], [-7.04, 2.03, 35.12], [-5.89, 3.17, 34.26], [-8.6, 2.46, 34.26], [-3.11, 3.52, 34.26], [-4.4, 2.54, 33.4], [-5.28, -0.0, 32.94], [-4.67, 3.95, 32.08], [-5.48, 1.6, 32.08], [-3.05, 2.07, 32.08], [-7.04, 2.03, 31.22], [-4.4, 2.54, 30.76], [-6.77, 0.63, 29.9], [-5.96, 2.97, 29.9], [-8.4, 2.5, 29.9], [-6.13, 4.61, 29.03], [-7.04, 2.03, 28.73], [-5.64, 1.48, 27.6], [-7.26, 3.52, 27.6], [-4.83, 4.1, 27.73], [-4.35, 2.56, 26.77], [-5.25, -0.04, 26.37], [-4.09, 1.08, 25.5], [-3.25, 3.43, 25.66], [-5.77, 3.04, 25.52], [-7.04, 2.03, 26.21], [-2.64, 0.51, 41.04], [-1.08, -0.07, 40.81], [-2.91, 2.15, 40.81], [-7.44, -3.6, 40.81], [-7.04, -5.09, 39.89], [-5.28, -0.0, 39.64], [-8.53, 2.64, 38.63], [-5.94, -4.14, 38.63], [-1.37, 1.49, 38.63], [-2.64, 0.51, 37.75], [-7.04, -5.09, 37.31], [-2.91, 1.91, 36.44], [-3.72, -0.43, 36.44], [-1.28, 0.04, 36.44], [-1.76, 3.05, 35.58], [-2.64, 0.51, 35.12], [-1.49, 1.64, 34.26], [-4.2, 0.94, 34.26], [-5.75, -4.11, 34.26], [-7.04, -5.09, 33.4], [-2.64, 7.63, 32.94], [-7.31, -3.68, 32.08], [-1.08, 0.08, 32.08], [-7.45, 3.6, 32.08], [-2.64, 0.51, 31.22], [-7.04, -5.09, 30.76], [-2.37, -0.9, 29.9], [-1.55, 1.45, 29.9], [-3.99, 0.98, 29.9], [-1.76, 3.05, 29.08], [-2.64, 0.5, 28.57], [-1.13, -0.13, 27.73], [-2.87, 2.11, 27.78], [-7.43, -3.55, 27.78], [-7.08, -5.05, 26.77], [-2.69, 7.62, 26.37], [-8.55, 2.63, 25.52], [-5.93, -4.09, 25.49], [-1.34, 1.57, 25.66], [-2.51, 0.63, 24.78], [-6.16, -2.54, 41.04], [-4.61, -3.12, 40.81], [-6.44, -0.91, 40.81], [-3.92, -0.55, 40.81], [-3.52, -2.04, 39.89], [-1.76, 3.05, 39.64], [-5.01, 5.69, 38.63], [-2.42, -1.09, 38.63], [-4.89, -1.56, 38.63], [-6.16, -2.54, 37.75], [-3.52, -2.04, 37.31], [-6.43, -1.14, 36.44], [-7.24, -3.48, 36.44], [-4.81, -3.01, 36.44], [-5.28, -0.0, 35.58], [-6.16, -2.54, 35.12], [-5.01, -1.41, 34.26], [-7.72, -2.11, 34.26], [-2.23, -1.06, 34.26], [-3.52, -2.03, 33.4], [-6.16, 4.58, 32.94], [-3.79, -0.63, 32.08], [-4.6, -2.97, 32.08], [-3.93, 6.65, 32.08], [-6.16, -2.54, 31.22], [-3.52, -2.03, 30.76], [-5.89, -3.95, 29.9], [-5.08, -1.61, 29.9], [-7.51, -2.07, 29.9], [-5.27, -0.04, 29.03], [-6.15, -2.54, 28.57], [-4.67, -3.17, 27.66], [-6.36, -0.92, 27.73], [-3.93, -0.47, 27.66], [-3.52, -2.03, 26.56], [-6.15, 4.62, 26.37], [-5.02, 5.62, 25.42], [-2.35, -1.06, 25.42], [-4.95, -1.51, 25.42], [-6.33, -2.49, 24.79], [-3.52, 5.08, 41.04], [-1.96, 4.5, 40.81], [-3.79, 6.72, 40.81], [-8.32, 0.98, 40.81], [-7.92, -0.51, 39.89], [-6.16, 4.58, 39.64], [-7.65, -1.94, 38.63], [-6.82, 0.44, 38.63], [-2.25, 6.07, 38.63], [-3.52, 5.08, 37.75], [-7.92, -0.51, 37.31], [-3.79, 6.49, 36.44], [-4.6, 4.15, 36.44], [-2.16, 4.62, 36.44], [-2.64, 7.63, 35.58], [-3.52, 5.08, 35.12], [-2.37, 6.22, 34.26], [-5.08, 5.51, 34.26], [-6.63, 0.47, 34.26], [-7.92, -0.51, 33.4], [-1.76, 3.05, 32.94], [-8.19, 0.9, 32.08], [-1.96, 4.66, 32.08], [-6.57, -0.98, 32.08], [-3.52, 5.08, 31.22], [-7.92, -0.51, 30.76], [-3.25, 3.68, 29.9], [-2.43, 6.02, 29.9], [-4.87, 5.55, 29.9], [-2.68, 7.63, 29.03], [-3.53, 5.09, 28.57], [-2.01, 4.48, 27.78], [-3.72, 6.69, 27.66], [-8.22, 1.1, 27.6], [-7.93, -0.56, 26.77], [-1.76, 3.05, 26.53], [-7.73, -1.95, 25.66], [-6.81, 0.43, 25.52], [-2.3, 6.06, 25.49], [-3.48, 4.91, 24.78]], "relaxed_positions_A": [[-3.52, -2.03, 6.96], [-5.28, -1.02, 7.55], [-5.28, -3.05, 9.15], [-3.52, -2.03, 10.78], [-5.28, -1.02, 11.32], [-3.52, -2.03, 13.01], [-5.28, -1.02, 13.57], [-5.28, -3.05, 15.19], [-3.52, -2.03, 16.81], [-5.28, -1.02, 17.36], [-3.52, -2.03, 19.11], [-5.32, -1.03, 19.6], [-5.36, -3.05, 21.22], [-3.52, -2.03, 22.54], [-4.98, -0.83, 23.36], [-5.28, 1.02, 6.96], [-7.05, 2.04, 7.55], [-7.04, 0.0, 9.15], [-5.28, 1.02, 10.78], [-7.05, 2.03, 11.32], [-5.28, 1.02, 13.01], [-7.05, 2.03, 13.57], [-7.05, 0.0, 15.19], [-5.28, 1.02, 16.81], [-7.05, 2.03, 17.36], [-5.28, 1.0, 19.04], [-7.05, 2.03, 19.58], [-7.03, 0.0, 21.12], [-5.31, 1.1, 22.65], [-7.05, 2.03, 23.18], [-1.76, 1.02, 6.96], [-3.52, 2.04, 7.55], [-3.52, 0.0, 9.15], [-1.76, 1.02, 10.78], [-3.52, 2.03, 11.32], [-1.76, 1.02, 13.01], [-3.52, 2.03, 13.57], [-3.52, 0.0, 15.19], [-1.76, 1.02, 16.81], [-3.52, 2.03, 17.36], [-1.77, 1.08, 19.08], [-3.54, 2.03, 19.64], [-3.48, 0.07, 21.22], [-1.85, 0.77, 23.14], [-4.39, 2.41, 23.93], [-3.52, 4.07, 6.96], [-5.28, 5.09, 7.55], [-5.28, 3.06, 9.15], [-3.52, 4.07, 10.78], [-5.28, 5.09, 11.32], [-3.52, 4.07, 13.01], [-5.28, 5.09, 13.57], [-5.28, 3.05, 15.19], [-3.52, 4.07, 16.81], [-5.28, 5.09, 17.36], [-3.46, 4.04, 19.08], [-5.26, 5.06, 19.6], [-5.29, 3.06, 21.12], [-3.69, 4.27, 23.14], [-5.6, 5.25, 23.36], [-7.05, 4.07, 6.96], [-7.05, -4.07, 7.55], [-8.8, 3.06, 9.15], [-7.05, 4.07, 10.78], [-7.05, -4.07, 11.32], [-7.05, 4.07, 13.01], [-7.05, -4.07, 13.57], [0.0, 0.0, 15.19], [-7.05, 4.07, 16.81], [-7.05, -4.07, 17.36], [-7.03, 4.08, 19.04], [-7.04, -4.08, 19.64], [-1.76, 9.14, 21.12], [-7.1, 4.0, 22.65], [-6.94, -5.01, 23.93], [-7.05, -2.03, 6.96], [-1.76, 5.09, 7.55], [-1.75, 3.06, 9.15], [-7.05, -2.03, 10.78], [-1.76, 5.09, 11.32], [-7.05, -2.03, 13.01], [-1.76, 5.09, 13.57], [-1.76, 3.05, 15.19], [-7.05, -2.03, 16.81], [-1.76, 5.09, 17.36], [-7.1, -2.07, 19.08], [-1.76, 5.1, 19.64], [-1.76, 3.05, 21.87], [-6.79, -1.99, 23.14], [-8.04, -0.46, 23.93], [-1.76, 7.12, 6.96], [-1.76, -1.02, 7.55], [-3.52, 6.11, 9.15], [-1.76, 7.12, 10.78], [-1.76, -1.02, 11.32], [-1.76, 7.12, 13.01], [-1.76, -1.02, 13.57], [-3.52, 6.1, 15.19], [-1.76, 7.12, 16.81], [-1.76, -1.02, 17.36], [-1.78, 7.12, 19.04], [-1.75, -0.98, 19.6], [-3.48, 6.03, 21.22], [-1.68, 7.11, 22.65], [-1.75, -1.37, 23.36], [-7.05, 2.03, 41.11], [-5.49, 1.45, 40.88], [-7.32, 3.67, 40.88], [-4.8, 4.03, 40.88], [-4.4, 2.54, 39.96], [-2.64, 7.63, 39.71], [-4.13, 1.11, 38.7], [-3.3, 3.49, 38.7], [-5.78, 3.02, 38.7], [-7.04, 2.03, 37.82], [-4.4, 2.54, 37.38], [-7.31, 3.44, 36.51], [-8.13, 1.1, 36.51], [-5.69, 1.56, 36.51], [-6.16, 4.58, 35.65], [-7.04, 2.03, 35.19], [-5.89, 3.17, 34.33], [-8.6, 2.46, 34.33], [-3.11, 3.52, 34.33], [-4.4, 2.54, 33.47], [-5.28, -0.0, 33.01], [-4.67, 3.95, 32.15], [-5.49, 1.61, 32.15], [-3.05, 2.07, 32.15], [-7.04, 2.03, 31.29], [-4.4, 2.54, 30.83], [-6.77, 0.63, 29.97], [-5.96, 2.97, 29.97], [-8.4, 2.5, 29.97], [-6.14, 4.61, 29.08], [-7.04, 2.03, 28.79], [-5.64, 1.48, 27.68], [-7.26, 3.53, 27.68], [-4.83, 4.1, 27.8], [-4.35, 2.56, 26.83], [-5.25, -0.04, 26.42], [-4.1, 1.09, 25.56], [-3.25, 3.44, 25.73], [-5.77, 3.04, 25.6], [-7.04, 2.03, 26.26], [-2.64, 0.51, 41.11], [-1.09, -0.07, 40.88], [-2.92, 2.15, 40.88], [-7.44, -3.6, 40.88], [-7.05, -5.09, 39.96], [-5.28, -0.0, 39.71], [-8.53, 2.64, 38.7], [-5.94, -4.14, 38.7], [-1.37, 1.5, 38.7], [-2.64, 0.51, 37.82], [-7.04, -5.09, 37.38], [-2.91, 1.91, 36.51], [-3.72, -0.43, 36.51], [-1.29, 0.04, 36.51], [-1.76, 3.05, 35.65], [-2.64, 0.51, 35.19], [-1.49, 1.64, 34.33], [-4.2, 0.94, 34.33], [-5.76, -4.11, 34.33], [-7.04, -5.09, 33.47], [-2.64, 7.63, 33.01], [-7.31, -3.68, 32.15], [-1.08, 0.08, 32.15], [-7.45, 3.6, 32.15], [-2.64, 0.51, 31.29], [-7.04, -5.09, 30.83], [-2.37, -0.9, 29.97], [-1.56, 1.45, 29.97], [-3.99, 0.98, 29.97], [-1.76, 3.05, 29.14], [-2.64, 0.5, 28.63], [-1.14, -0.13, 27.8], [-2.87, 2.11, 27.85], [-7.44, -3.55, 27.85], [-7.09, -5.05, 26.83], [-2.69, 7.61, 26.42], [-8.55, 2.63, 25.6], [-5.94, -4.09, 25.56], [-1.35, 1.56, 25.73], [-2.51, 0.63, 24.85], [-6.16, -2.54, 41.11], [-4.61, -3.12, 40.88], [-6.44, -0.91, 40.88], [-3.92, -0.55, 40.88], [-3.52, -2.03, 39.96], [-1.76, 3.05, 39.71], [-5.01, 5.69, 38.7], [-2.42, -1.09, 38.7], [-4.9, -1.56, 38.7], [-6.16, -2.54, 37.82], [-3.52, -2.03, 37.38], [-6.43, -1.14, 36.51], [-7.25, -3.48, 36.51], [-4.81, -3.01, 36.51], [-5.28, -0.0, 35.65], [-6.16, -2.54, 35.19], [-5.01, -1.41, 34.33], [-7.72, -2.11, 34.33], [-2.23, -1.06, 34.33], [-3.52, -2.03, 33.47], [-6.16, 4.58, 33.01], [-3.79, -0.63, 32.15], [-4.6, -2.97, 32.15], [-3.93, 6.65, 32.15], [-6.16, -2.54, 31.29], [-3.52, -2.03, 30.83], [-5.89, -3.95, 29.97], [-5.08, -1.61, 29.97], [-7.52, -2.07, 29.97], [-5.27, -0.04, 29.08], [-6.16, -2.54, 28.63], [-4.67, -3.17, 27.73], [-6.36, -0.92, 27.8], [-3.93, -0.47, 27.73], [-3.52, -2.03, 26.61], [-6.15, 4.63, 26.42], [-5.02, 5.62, 25.49], [-2.36, -1.06, 25.49], [-4.95, -1.52, 25.49], [-6.33, -2.49, 24.85], [-3.52, 5.08, 41.11], [-1.97, 4.5, 40.88], [-3.8, 6.72, 40.88], [-8.33, 0.98, 40.88], [-7.93, -0.51, 39.96], [-6.16, 4.58, 39.71], [-7.65, -1.94, 38.7], [-6.82, 0.44, 38.7], [-2.25, 6.07, 38.7], [-3.52, 5.08, 37.82], [-7.93, -0.51, 37.38], [-3.79, 6.49, 36.51], [-4.6, 4.15, 36.51], [-2.17, 4.62, 36.51], [-2.64, 7.63, 35.65], [-3.52, 5.08, 35.19], [-2.37, 6.22, 34.33], [-5.08, 5.51, 34.33], [-6.64, 0.47, 34.33], [-7.93, -0.51, 33.47], [-1.76, 3.05, 33.01], [-8.2, 0.9, 32.15], [-1.96, 4.66, 32.15], [-6.57, -0.98, 32.15], [-3.52, 5.08, 31.29], [-7.93, -0.51, 30.83], [-3.25, 3.68, 29.97], [-2.44, 6.02, 29.97], [-4.88, 5.55, 29.97], [-2.68, 7.63, 29.08], [-3.53, 5.09, 28.63], [-2.02, 4.48, 27.85], [-3.73, 6.69, 27.73], [-8.23, 1.09, 27.68], [-7.94, -0.56, 26.83], [-1.76, 3.05, 26.58], [-7.72, -1.95, 25.73], [-6.81, 0.43, 25.6], [-2.29, 6.06, 25.56], [-3.48, 4.91, 24.85]], "largest_force_eV_per_A": 0.056}, "notes_on_the_results": {"warnings": ["The joined cell has rearranged, moving an atom of Al in Al₂O₃ by 1.5 Å, and another search could end elsewhere."]}, "run_times": ["structure search with the learned potential PET-MAD and D3 (265 atoms): 576 s on 16 vCPUs (AMD EPYC).", "r²SCAN+rVV10 potentials and edges of a bulk crystal in our DFT code, 2 runs (5 to 10 atoms): 5 to 8 s each on 16 vCPUs (AMD EPYC).", "HSE06 band edges of a bulk crystal in our DFT code, 2 runs (5 to 10 atoms): 5 to 20 s each on 16 vCPUs (AMD EPYC, Intel Xeon).", "r²SCAN+rVV10 relaxation of a slab in our DFT code, 3 runs (105 to 265 atoms): 57 to 568 s each on 16 vCPUs (AMD EPYC).", "r²SCAN+rVV10 single point of a slab in our DFT code, 3 runs (105 to 265 atoms): 82 to 413 s each on 16 vCPUs (AMD EPYC, Intel Xeon)."]}